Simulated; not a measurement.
{"formula": "RaSn2O2(OH)2", "space_group": "P2_1/m", "property": "orbital make-up of the electronic states", "method": {"name": "r²SCAN+rVV10, with Löwdin's projections of the states", "program": "our DFT code", "known_error": "In our tests on 61 crystals, our DFT code and VASP agreed within 0.05 eV on a centre and 1 point on a share nine times in ten, but another choice of orbitals often changes a share by 10 to 60% of itself, and typically moves a centre by 0.1 eV, or by 0.3 for an early metal's d and 0.7 for a metal's p."}, "notes": ["Our DFT code projects the states on free atoms' orbitals, made orthogonal by Löwdin's method, and our own script averages over energy, so counts and shares are approximate.", "A shell's centre is the mean energy of the middle 80% of its filled states, over all its element's atoms, and its marks are the means around their 10% and 90% points. Its count includes its share of the bonds, so a formally empty shell has one too.", "What a shell has below the lowest energy that is counted, as in the 2s bands of N, O and F, is left out, so its count can be short.", "Energies are from the valence-band top, and states are counted down to −12 eV, or −17 for Sn 5s. A shell may have gaps between its marks, so its centre is a mean and needn't be a level. Weight in a distant band can pull a mark far out, and the centre too.", "The shares of the highest filled and the lowest empty state are means over any states that are degenerate with them. Those within 0.3 eV can differ, since a flatter band nearby can outweigh that state.", "The rest of the states lies in shells that aren't named, such as most elements' outer s, or in no orbital, as between the atoms. Most metals' empty p shells aren't projected on, so their neighbours' counts and shares take in part of that weight.", "The empty d shell of Ra is projected on for the shares, and not for the counts.", "The d shell of Ra is wide enough to take in part of the neighbours' states, so its weight in the filled states can be too high.", "These states are calculated without spin–orbit coupling, which would split Sn 5p.", "The remaining notes are on the crystal's structure and ground state.", "Nearly all the compounds of Ra from which the hull is built are copies of like elements' compounds, so a missing competing phase is likelier than usual.", "The gap in r²SCAN+rVV10 is typically 20 to 30% too narrow, by our tests."], "structure": {"cell": {"a": 7.313, "b": 5.781, "c": 7.625, "beta": 109.81}, "sites": [["Ra", "2e", 0.2027, 0.25, 0.4412], ["Sn", "2e", 0.0883, 0.25, 0.8952], ["Sn", "2e", 0.6527, 0.25, 0.1388], ["O", "2e", 0.5421, 0.25, 0.3555], ["O", "2e", 0.7953, 0.25, 0.7108], ["O", "4f", 0.1435, 0.5014, 0.7307], ["H", "2e", 0.6463, 0.25, 0.4776], ["H", "2e", 0.7086, 0.25, 0.7829]], "relaxed_in": "r²SCAN+rVV10", "starting_structure": "a guess, made by putting other elements into another crystal's structure, with its cell estimated from like compounds, by learned potentials and a fit to DFT's volumes"}, "values": {"filled_shells": {"Sn 5s": {"electrons_per_atom": 1.4, "centre_eV": -4.5, "lower_mark_eV": -7.8, "upper_mark_eV": -0.5}, "Sn 5p": {"electrons_per_atom": 1.4, "centre_eV": -2.86, "lower_mark_eV": -5.9, "upper_mark_eV": -0.6}, "O 2p": {"electrons_per_atom": 5.1, "centre_eV": -3.54, "lower_mark_eV": -7.2, "upper_mark_eV": -1.6}, "H 1s": {"electrons_per_atom": 0.3, "centre_eV": -6.89, "lower_mark_eV": -7.8, "upper_mark_eV": -4.5}}, "shares_within_0.3_eV_of_the_valence_band_top_percent": {"Sn 5s": 34, "O 2p": 34, "Sn 5p": 23, "Ra 6d": 5, "H 1s": 1, "the rest": 3}, "shares_within_0.3_eV_of_the_conduction_band_bottom_percent": {"Sn 5p": 56, "O 2p": 16, "Ra 6d": 5, "H 1s": 3, "Sn 5s": 2, "the rest": 17}, "shares_of_the_highest_filled_state_percent": {"O 2p": 35, "Sn 5s": 33, "Sn 5p": 22, "Ra 6d": 7, "H 1s": 1, "the rest": 2}, "shares_of_the_lowest_empty_state_percent": {"Sn 5p": 60, "O 2p": 17, "Ra 6d": 6, "H 1s": 2, "the rest": 14}}, "ground_state": {"method": "r²SCAN+rVV10", "program": "our DFT code", "energy_above_hull_meV_per_atom": 13, "magnetic_order": "none"}, "notes_on_the_results": {"notes": ["The remaining notes are on the crystal's structure and ground state.", "The crystal's relaxation began in space group P2_1 with 18 atoms in the primitive cell, and ended within 0.03 Å of the higher symmetry of space group P2_1/m."]}, "run_times": {"this_property": ["Our DFT code, r²SCAN+rVV10 single point with density of states, 2 runs (18 atoms, 80 k-points, 640-point k-mesh for the density of states): 62 to 72 s each on 16 vCPUs (Intel Xeon).", "Of these, the runs added for the analysis of the shells (methods run: r²SCAN+rVV10) used 19 vCPU-minutes.", "Of these, the runs added for the analysis of the band edges (methods run: r²SCAN+rVV10) used 17 vCPU-minutes.", "A calculation may also rest on runs that weren't added for it."]}}